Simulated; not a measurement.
{"capacitor": "A film of wurtzite Al₀.₆₇Sc₀.₃₃N (0001), 8 cation planes thick, at the polar bulk's lattice, between Ir-ended IrAl(001) electrodes, polarised upwards, with one N moved from the film's outermost layer into the electrode at the bottom face", "model": "It's a periodic stack at 0 K, which starts as one domain with abrupt, coherent interfaces, though the search may move their outermost anions. One slab of the electrode joins the film's top to the next image's bottom, which shorts the capacitor. The cell's area is 82.9 Å², each plane has 9 of the film's cations, and the electrodes are strained onto it. The alloy is one ordered arrangement, with the same composition in every layer, and its rarer cations in zigzag chains of neighbours across the film, so its gap can differ from a random alloy's. Unless a change is named, the film starts stoichiometric, in whole bilayers. Polarisation is counted from the flat, layered form's, so it points to the metal-polar face.", "method": "Plane-wave PAW DFT in VASP 6.6.1 at 520 eV, with 3 irreducible k-points, Gaussian smearing of 0.15 eV and no spin. For each face the learned potential PET-MAD proposed structures, from a basin-hopping search of the registry and the outermost atoms' places, at one orientation of the electrode. Where it found several low ones, they were ranked by three DFT steps each, in a film of 6 cation planes whose middle was held as in the bulk. The whole stack's atoms and its third cell vector were then relaxed in r²SCAN+rVV10, with PET-MAD proposing the steps. Every other method is a single point on that structure. In that relaxed stack PET-MAD tried 9 anions to take and 24 places for the atom. After three DFT steps its best starts had 0.00 eV and 0.35 eV over the one that was relaxed in r²SCAN+rVV10, as a neutral cell. The defect repeats every 83 Å² (1.2×10¹⁴ cm⁻²), with its nearest image 5.6 Å away. A defect can trade electrons with the electrodes, and a charged one is then a sheet of charge, which can cost more than a dilute one would. No atom enters or leaves the cell. Where atoms took each other's sites, the defect is given where it ended. The emptied site is carried with the cation planes beside it. The bands' shifts are those of the electrostatic potential at the cations. A barrier is the distance from the Fermi level to the film's band edge, extrapolated to its outermost cations along the straight line of the electrostatic potential at its middle's atoms, whose slope is the field. In a polar (001) fluorite that line is fitted with a tail from each face, which falls to 31% a plane, so its field is the one that the middle would have without the faces' distortions. r²SCAN+rVV10's edges are those of a crystal that repeats the film's middle, on a Γ-centred mesh and without spin–orbit coupling. A layer's offset is null where it lacks a fifth or more of the bulk's anions.", "known_errors": "These energies have no measured values to be checked against. Faces of nearly the same energy can have very different barriers, and the search can miss a lower one. Between HfO₂, Hf₀.₅Zr₀.₅O₂ and ZrO₂ on one electrode, beyond the usual shift between those films, 30% of the barriers differed by over 0.25 eV (14% of their mean), and the worst by 2.5 eV, which can reverse the change on switching. So such a difference may come from the face that was found, and not from the film or electrode.", "numerical_checks": "The relaxation took 6 DFT points, and left a largest force of 0.016 eV/Å. A single point with spin kept some moments, but changed the energy by under 0.005 eV a cell, which is too little to tell whether the stack is magnetic.", "doubts": ["The electrode is strained by up to 5.7%."], "the_film's_bulk": {"lattice": "stress-free", "atoms_in_its_cell": 12, "that_cell's_r²SCAN+rVV10_edges_A": [5.636, 5.657, 4.96], "angles_deg": [90.0, 90.0, 119.9], "gaps_eV": {"r²SCAN+rVV10": 3.28, "PBEsol": 2.8, "LDA": 2.75, "RPBE": 2.94, "TASK": 3.93, "HSE06": 4.2}, "the_polar_phase's_r²SCAN+rVV10_polarisation_across_the_film_uC_per_cm2": 106.3, "its_PBEsol_optical_permittivity": 5.7}, "the_electrodes": {"crystal": "CsCl-type IrAl", "face": "Ir-ended IrAl(001)", "r²SCAN+rVV10_bulk_a_b_c_A": [2.99, 2.99, 2.99], "principal_strains_to_fit_the_film_percent": [-1.6, -5.7], "atomic_planes": 7, "atoms_in_its_first_plane": {"Ir": 10}}, "energy_to_make_it_eV": {"r²SCAN+rVV10": 3.44, "PBEsol": 3.06, "LDA": 3.06, "RPBE": 3.21, "the_methods_agree_in_sign": "yes", "PBEsol_on_a_finer_k-mesh": 3.17}, "without_the_defect": {"outcome": "It stays polar, with 97% of the bulk's polarisation across its middle.", "r²SCAN+rVV10_barriers_at_the_bottom_and_top_eV": {"for_electrons": [1.73, 1.27], "for_holes": [1.45, 1.91]}, "r²SCAN+rVV10_upward_field_MV_per_cm": -2.7}, "r²SCAN+rVV10_surroundings": {"the_emptied_site": {"height_above_the_bottom_cation_plane_A": -0.46, "its_nearest_atoms_before_A": "Al 1.85; Al 1.85; Ir 2.09; Sc 2.11; N 2.95; N 2.97", "and_after_A": "Ir 1.29; Al 1.82; Al 1.87; Sc 2.11; N 2.91; N 2.96"}, "the_moved_or_added_atom": {"height_above_the_bottom_cation_plane_A": -3.73, "its_nearest_atoms_A": "Al 1.96; Al 1.97; Al 2.01; Al 2.02; Ir 2.05; Ir 2.10", "Bader_charge_e": -1.98, "depth_past_the_electrode's_first_plane_of_metal_A": 1.36}, "electrons_that_the_electrode's_own_atoms_gain_at_the_bottom_and_top_by_Bader": [-0.24, -0.09], "cation_planes_from_the_bottom": {"height_A": [0.0, 2.48, 4.95, 7.42, 9.89, 12.37, 14.84, 17.33], "cations'_offset_above_their_layer's_anions_A": [0.41, 0.48, 0.48, 0.49, 0.49, 0.49, 0.48, 0.52], "that_offset_in_the_bulk_A": [0.5, 0.5, 0.5, 0.5, 0.5, 0.5, 0.5, 0.5], "states_at_the_Fermi_level_per_eV_and_cation": [0.02, 0.0019, 0.00024, 8.9e-05, 0.0004, 0.0018, 0.016, 0.04], "cations'_mean_Bader_charge_e": [2.18, 2.23, 2.23, 2.23, 2.23, 2.22, 2.22, 2.16], "that_offset_without_the_defect_A": [0.44, 0.49, 0.49, 0.49, 0.49, 0.49, 0.48, 0.52], "the_defect's_shift_of_the_bands_against_the_Fermi_level_eV": [-0.07, -0.06, -0.06, -0.07, -0.09, -0.1, -0.09, -0.08]}}, "r²SCAN+rVV10_structure": {"formula": "Sc24N72Al78Ir40", "cell_A": [[5.636, 0.0, 0.0], [-2.818, 14.715, 0.0], [-1.439, -3.497, 30.992]], "only_these_atoms_are_printed": "those within 4.5 Å of the defect", "the_emptied_site_x_y_z_A": [4.55, 1.74, -0.46], "atoms_x_y_z_A": "Al 0.33 1.11 -7.12; Al 3.12 1.11 -7.12; Al 0.33 4.09 -7.08; Al 3.12 4.09 -7.08; Ir 4.54 2.58 -5.78; Ir 1.72 2.59 -5.52; Ir 1.72 14.42 -5.51; Ir -1.10 14.41 -5.51; Ir 4.54 5.52 -5.48; Ir 1.73 5.49 -5.44; Al 3.15 1.18 -3.87; Al 0.28 1.18 -3.82; Al 0.30 4.02 -3.79; Al 3.16 4.03 -3.76; N 4.53 2.64 -3.73; Ir 1.70 14.19 -2.49; Ir -1.06 14.41 -2.45; Ir 1.75 5.69 -2.44; Ir -1.05 5.49 -2.35; Ir 1.72 2.61 -2.31; Ir 4.47 2.08 -1.71; N 1.74 12.82 -0.71; N 1.71 2.92 -0.31; N -0.84 14.55 -0.26; N -0.79 4.87 -0.22; Sc 2.76 14.66 -0.10; Sc 2.80 4.67 -0.04; Al -0.02 12.91 0.00; Al 2.82 1.49 0.05; Al -0.04 3.18 0.11; N 2.90 1.60 1.94; N 0.03 2.99 1.98; N 2.64 14.58 2.09; N 2.67 4.73 2.18; Sc -0.90 14.54 2.40; Sc -0.88 4.81 2.45; Al 1.84 3.05 2.52; Al 4.65 1.53 2.55"}, "run_times": ["r²SCAN+rVV10 relaxation of the film's bulk crystal in VASP (12 atoms): 1,844 s on 32 vCPUs (AMD EPYC).", "r²SCAN+rVV10, PBEsol, LDA, RPBE, TASK band edges of the film's bulk crystal in VASP (12 atoms): 82 s on 32 vCPUs (Intel Xeon).", "HSE06 band edges of the film's bulk crystal in VASP (12 atoms): 927 s on 32 vCPUs (AMD EPYC).", "r²SCAN+rVV10 Berry phases and PBEsol optical permittivity of the film's bulk crystal in VASP (12 atoms): 672 s on 32 vCPUs (AMD EPYC).", "r²SCAN+rVV10 relaxation of an electrode's bulk crystal in VASP (2 atoms): 121 s on 16 vCPUs (AMD EPYC).", "search for an interface's structure with the learned potential PET-MAD, 2 runs (142 atoms): 900 to 1,120 s each on 32 vCPUs (AMD EPYC).", "first relaxation of a capacitor with the learned potential PET-MAD, 5 runs (178 to 214 atoms): 17 to 21 s each on 8 vCPUs (AMD EPYC).", "r²SCAN+rVV10 relaxation of a capacitor in VASP, with steps from PET-MAD, 8 runs (178 to 214 atoms): 2,431 to 7,379 s each on 32 vCPUs (AMD EPYC, Intel Xeon).", "search for a defect's site with the learned potential PET-MAD (214 atoms): 410 s on 32 vCPUs (Intel Xeon).", "r²SCAN+rVV10 single point of a capacitor in VASP, with Bader charges by critic2, 2 runs (214 atoms): 2,323 to 2,752 s each on 32 vCPUs (AMD EPYC, Intel Xeon).", "PBEsol, LDA, RPBE single points of a capacitor in VASP, 2 runs (214 atoms): 2,142 to 2,344 s each on 32 vCPUs (AMD EPYC).", "PBEsol single point of a capacitor in VASP, 2 runs (214 atoms): 1,600 to 1,609 s each on 32 vCPUs (AMD EPYC).", "r²SCAN+rVV10 single point of a capacitor with spin in VASP, 2 runs (214 atoms): 3,507 to 4,470 s each on 32 vCPUs (AMD EPYC, Intel Xeon).", "TASK single point of a capacitor in VASP (214 atoms): 2,828 s on 32 vCPUs (AMD EPYC).", "r²SCAN+rVV10 band edges and Berry phase of a crystal that repeats the film's middle in VASP (12 atoms): 125 s on 32 vCPUs (AMD EPYC)."]}